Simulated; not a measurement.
{"property": "nucleation of a metal on a surface: a small cluster, flat against heaped", "metal": "Fe", "atoms": 6, "substrate": "β-Si₃N₄(10-10) with 4.5 NH₂ and 4.5 NH per nm²", "series": ["Fe clusters on β-Si₃N₄(10-10) with 4.5 NH₂ and 4.5 NH per nm², by the number of atoms", "Clusters of 6 atoms on β-Si₃N₄(10-10) with 4.5 NH₂ and 4.5 NH per nm², by the metal", "Clusters of 6 Fe atoms, by the substrate"], "slab": "The slab was cut from the bulk crystal, with six planes of Si. Its lowest layers are held at the bulk's places, and their cut bonds are capped with H. Its top was annealed with the learned potential PET-MAD-S 1.6, and r²SCAN+rVV10 then chose among several forms. Its cell has 120 atoms.", "method": "Plane-wave PAW DFT, with a dipole correction, a 2×2 k-mesh and 0.03 eV of Gaussian smearing, from which the energies are extrapolated to none. r²SCAN+rVV10 (cutoff 510 eV) chose the structures. PBEsol (510 eV) and rev-vdW-DF2 (510 eV) relaxed those again wherever they give a value, with no wider search. All are on r²SCAN+rVV10's lattice. HSE06+D3(BJ) (510 eV) gives single points on r²SCAN+rVV10's structures. In the DFT code each final energy had a search for lower electronic states with collinear spins, which doesn't try every magnetic order. There is no spin–orbit, zero-point or thermal term, and no vibrations were calculated. The free atom is in each method's lowest state, which needn't be the real atom's.", "search": "The learned potentials PET-MAD-S v1.6.0 and PET-OMat-S v1.0.0 (with D3) and a third one relaxed 522 random, grown and altered starts, and any that split or came within 4.3 Å of its periodic image was dropped. r²SCAN+rVV10 at 450 eV on a 1×1 k-mesh shifted off Γ began to relax 17 of their low structures, and went on with 7, of which 3 had the full settings. A potential also chose some of the relaxations' steps, but every structure here ends on DFT's own forces (at most 0.06 eV/Å, or 0.08 in the other relaxed methods).", "definitions": "A cluster is heaped if an atom sits on top of others, or stands over 1.2 Å above one and clearly further from the slab, so an upright one counts. Any other is called flat, and can be tilted, puckered or even three-dimensional. Either may be a saddle. One under which a bond of the slab has parted counts apart, as reacted. Reactions, alloying and defects weren't searched for. But for their difference, the energies are of the lower of flat and heaped, and a positive binding is a gain.", "known_errors": "This method missed our own marks against measurements. In r²SCAN+rVV10, dimers' binding on metals had a median error of 47% (0.09 eV; always guessing the measured median gives 34%), too strong in 6 of 14, with the right sign in 10 of 11 changes over 0.1 eV. Lone atoms' binding, nearly all on metals, had a median error of 26% (0.53 eV; always guessing the measured median gives 15%), too strong in 21 of 26, with the right sign in 48 of 62 changes over 0.1 eV. Whether the flat cluster of six is the lower gave the observed wetting in 50 of 59 pairs, and wrongly said 'wets' in 9 and 'does not wet' in 0, while guessing that metals alone are wetted gets 50. No nitride, silica or passivated face was among these. A search of twice the effort from another seed, on 25 random pairs of this sort, ended over 0.1 eV lower for 8 of 129 structures and as much higher for 1 (by at most 1.2 eV, or 11% of that one's binding against free atoms). It found 6 forms that the first hadn't, and missed 3. With a denser mesh (and a metal one layer thicker) or a wider sheet, the binding per atom of 12 clusters of four against free atoms moved by at most 0.09 eV (2%). Heaped less flat moved by at most 0.11 eV (10% of its mean size), but for one case whose new search missed the lowest heap, by 2.0 eV.", "doubts": ["Some of these results are doubtful; see the notes after them."], "note": "Its flat form's atoms differ in height by 1.2 Å, so that form isn't a level layer.", "energies_eV": {"heaped less flat, for the whole cluster (positive if flat is lower)": {"r²SCAN+rVV10": -2.85, "PBEsol": -3.05, "rev-vdW-DF2": -2.77, "HSE06+D3(BJ)": -2.31}, "binding per atom, against lone adatoms": {"r²SCAN+rVV10": 1.65, "PBEsol": 2.39, "rev-vdW-DF2": 2.01, "HSE06+D3(BJ)": 1.08}, "binding of the last atom, against a lone adatom": {"r²SCAN+rVV10": 2.31, "PBEsol": 2.74, "rev-vdW-DF2": 2.37}, "energy per atom over the bulk metal": {"r²SCAN+rVV10": 1.97, "PBEsol": 2.09, "rev-vdW-DF2": 1.92}, "binding per atom, against free atoms": {"r²SCAN+rVV10": 2.92, "PBEsol": 3.57, "rev-vdW-DF2": 3.12, "HSE06+D3(BJ)": 2.09}, "binding against two clusters, of 4 and 2 atoms": {"r²SCAN+rVV10": 3.83, "PBEsol": 3.78, "rev-vdW-DF2": 3.27, "HSE06+D3(BJ)": 3.19}, "binding against two clusters, of 3 and 3 atoms": {"r²SCAN+rVV10": 4.02, "PBEsol": 3.51, "rev-vdW-DF2": 3.81}}, "agreement_on_the_sign": {"heaped less flat, for the whole cluster (positive if flat is lower)": "all 4 methods agree", "binding per atom, against lone adatoms": "all 4 methods agree"}, "structures_in_r²SCAN+rVV10": {"surface_cell_ang": [[11.56, 0.0], [-1.57, 11.45]], "flat": {"shape": "planar", "raised_atoms": 0, "distances_between_neighbours_ang": [2.27, 2.3, 2.33, 2.34, 2.36, 2.36, 2.37, 2.45, 2.49], "each_atom's_nearest_in_the_slab_ang": ["H 2.67", "N 2.12", "N 2.20", "H 2.72", "N 2.11", "H 2.61"], "heights_over_the_clean_slab's_highest_atom_but_H_ang": [1.37, 0.57, 0.28, 1.44, 0.46, 1.28], "largest_move_of_a_slab_atom_but_H_ang": 0.23, "bader_charge_e": 0.12, "atoms'_Hirshfeld_moments_muB": [3.5, 3.2, 3.1, 3.4, 3.0, 3.5], "moment_of_the_cell_muB": 20.0, "highest_filled_and_lowest_empty_level_on_the_mesh_from_the_vacuum_eV": [-3.46, -2.9], "binding_within_the_cluster_lifted_off_and_frozen_eV": 11.57, "binding_of_that_frozen_cluster_to_the_slab_eV": 3.07, "distance_to_its_periodic_image_ang": 6.5, "atoms_from_its_middle_ang": ["Fe -1.89 0.46 0.47", "Fe -1.68 2.64 -0.33", "Fe 0.05 1.08 -0.62", "Fe -0.12 -1.11 0.54", "Fe 1.92 -0.48 -0.44", "Fe 1.71 -2.58 0.38"], "nearest_slab_atoms_ang": ["N 3.62 0.70 -0.87", "N -0.92 4.54 -0.88", "N 1.46 2.74 -0.86", "H -1.78 5.12 -0.67", "H 4.39 0.03 -0.65", "H 0.95 3.48 -0.38", "H 1.86 -2.97 -2.20", "H -2.23 0.62 -2.18", "H -0.12 -1.24 -2.17", "N 0.45 1.64 -3.26", "H 2.33 2.60 -0.38", "H 3.85 1.53 -0.33", "H -0.21 5.03 -0.33", "N 2.64 -0.28 -3.28", "Si 1.52 2.85 -2.62", "H -0.72 -4.30 -0.43", "N -1.76 3.55 -3.30", "Si 3.71 0.91 -2.64", "H -4.22 2.34 -2.22", "Si -0.71 4.74 -2.63", "H -2.96 -2.63 -0.31"]}, "heaped": {"shape": "three-dimensional", "raised_atoms": 3, "distances_between_neighbours_ang": [2.28, 2.28, 2.35, 2.35, 2.36, 2.37, 2.38, 2.38, 2.38, 2.43, 2.49, 2.87, 3.1], "each_atom's_nearest_in_the_slab_ang": ["N 2.20, N 2.22, H 2.34, H 2.39", "N 2.17", "H 3.00, H 3.08, H 3.32", "N 2.14", "H 2.87, H 3.06", "H 4.21"], "heights_over_the_clean_slab's_highest_atom_but_H_ang": [-0.57, 0.96, 1.34, 1.01, 1.29, 3.0], "largest_move_of_a_slab_atom_but_H_ang": 0.31, "bader_charge_e": 0.1, "atoms'_Hirshfeld_moments_muB": [3.0, 3.1, 3.3, 3.2, 3.3, 3.7], "moment_of_the_cell_muB": 20.0, "highest_filled_and_lowest_empty_level_on_the_mesh_from_the_vacuum_eV": [-3.47, -2.87], "binding_within_the_cluster_lifted_off_and_frozen_eV": 14.28, "binding_of_that_frozen_cluster_to_the_slab_eV": 3.22, "distance_to_its_periodic_image_ang": 9.3, "atoms_from_its_middle_ang": ["Fe -0.09 -0.15 -1.74", "Fe 1.18 1.34 -0.21", "Fe 1.03 -1.00 0.17", "Fe -1.26 -1.45 -0.16", "Fe -1.14 0.88 0.12", "Fe 0.28 0.38 1.83"], "nearest_slab_atoms_ang": ["N -2.51 -2.91 -1.11", "N 2.49 2.82 -1.12", "N 0.99 -1.09 -3.42", "N -1.18 0.80 -3.42", "H -1.76 1.19 -2.67", "H 1.51 -1.64 -2.73", "H 3.39 2.58 -0.72", "H 2.15 3.69 -0.72", "H -3.46 -2.72 -0.79", "H -2.17 -3.82 -0.79", "H -0.18 3.63 -0.81", "H 3.65 0.29 -0.81", "H -3.97 -0.65 -0.64", "H -0.06 -4.03 -0.65", "N 1.50 1.71 -3.62", "Si 2.05 0.13 -4.08", "Si -0.15 2.04 -4.07", "Si -2.45 -2.83 -2.86", "Si 0.06 -2.18 -4.42", "Si -2.13 -0.26 -4.42", "Si 2.54 2.89 -2.89"]}}, "states_in_HSE06+D3(BJ)": {"flat": {"moment_of_the_cell_muB": 20.0, "highest_filled_and_lowest_empty_level_on_the_mesh_from_the_vacuum_eV": [-3.53, -2.2]}, "heaped": {"moment_of_the_cell_muB": 20.0, "highest_filled_and_lowest_empty_level_on_the_mesh_from_the_vacuum_eV": [-3.71, -2.38]}, "clean slab": {"band_edges_from_the_vacuum_on_a_2x2_mesh_through_Gamma_eV": [-5.44, -0.76]}, "D3's_part_of_heaped_less_flat_which_can_jump_with_coordination_eV": 0.29}, "lone_adatom": {"binding_against_the_free_atom_eV": {"r²SCAN+rVV10": 1.27, "PBEsol": 1.18, "rev-vdW-DF2": 1.1, "HSE06+D3(BJ)": 1.01}, "in_r²SCAN+rVV10": {"each_atom's_nearest_in_the_slab_ang": ["N 2.07"], "heights_over_the_clean_slab's_highest_atom_but_H_ang": [0.84], "largest_move_of_a_slab_atom_but_H_ang": 0.3, "bader_charge_e": 0.0, "atoms'_Hirshfeld_moments_muB": [3.9], "moment_of_the_cell_muB": 4.0, "highest_filled_and_lowest_empty_level_on_the_mesh_from_the_vacuum_eV": [-3.53, -1.5]}}, "free_atom's_unpaired_electrons": {"r²SCAN+rVV10": 4.0, "PBEsol": 4.0, "rev-vdW-DF2": 4.0, "HSE06+D3(BJ)": 4.0}, "bulk_metal_cohesive_energy_eV": {"r²SCAN+rVV10": 4.88, "PBEsol": 5.66, "rev-vdW-DF2": 5.03}, "clean_slab_in_r²SCAN+rVV10": {"band_edges_from_the_vacuum_on_a_2x2_mesh_through_Gamma_eV": [-4.8, -0.71]}, "other_runs": "Those of the lone adatom, the clean slab and the other references are in this pair's record of two atoms, and each smaller cluster's in its own.", "notes_on_the_results": {"doubts": ["Under the lone adatom, a slab atom over 4.5 Å away moved by 1.3 Å, so its energy may include a change of the surface itself.", "Under the flat cluster of 5, a slab atom over 4.5 Å away moved by 0.9 Å, so its energy may include a change of the surface itself.", "With 1, 3 and 4 Fe a reacted structure lies lower in r²SCAN+rVV10, so the intact ones that the energies use are only metastable.", "The program questioned the state or energy of the flat cluster in HSE06+D3(BJ) (lost_charge_order, unconfirmed_state) and the heaped cluster in HSE06+D3(BJ) (dispersion_reference_change, lost_charge_order)."]}, "run_times": ["relaxations with a learned potential, and not DFT, 5 runs (126 atoms): 1 to 59 s each on one shared H100.", "search for a cluster's structures on the learned potential PET-MAD-S v1.6.0 (126 atoms): 1,867 s on 8 vCPUs (AMD EPYC).", "search for a cluster's structures on the learned potential PET-OMat-S v1.0.0 (126 atoms): 1,292 s on 8 vCPUs (AMD EPYC).", "r²SCAN+rVV10 points of a first look at a cluster, in the DFT code, 8 runs (126 atoms): 12 to 19 s each on one H100.", "r²SCAN+rVV10 points of a first look at a cluster (first steps chosen on PET-OMat-S v1.0.0, corrected to them), in the DFT code, 6 runs (126 atoms): 19 to 24 s each on one H100.", "r²SCAN+rVV10 points of a first look at a cluster (first steps chosen on PET-MAD-S v1.6.0, corrected to them), in the DFT code, 3 runs (126 atoms): 20 to 22 s each on one H100.", "r²SCAN+rVV10 points that relax a cluster, in the DFT code, 2 runs (126 atoms): 14 to 17 s each on one H100.", "r²SCAN+rVV10 points that relax a cluster (first steps chosen on PET-OMat-S v1.0.0, corrected to them), in the DFT code, 4 runs (126 atoms): 38 to 52 s each on one H100.", "r²SCAN+rVV10 points that relax a cluster (first steps chosen on PET-MAD-S v1.6.0, corrected to them), in the DFT code (126 atoms): 82 s on one H100.", "r²SCAN+rVV10 points that relax a cluster, with the search for lower states, in the DFT code, 2 runs (126 atoms): 73 to 93 s each on one H100.", "r²SCAN+rVV10 points that relax a cluster, with the search for lower states (first steps chosen on PET-OMat-S v1.0.0, corrected to them), in the DFT code (126 atoms): 85 s on one H100.", "PBEsol points that relax a cluster, with the search for lower states, in the DFT code, 2 runs (126 atoms): 45 to 67 s each on one H100.", "rev-vdW-DF2 points that relax a cluster, with the search for lower states, in the DFT code, 2 runs (126 atoms): 37 to 90 s each on one H100.", "HSE06+D3(BJ) single point of a cluster on its slab, with the search for lower states, in the DFT code, 2 runs (126 atoms): 248 to 538 s each on one H100.", "r²SCAN+rVV10 single points of a cluster lifted off its slab, with the search for lower states, in the DFT code, 2 runs (6 atoms): 19 to 23 s each on one H100.", "PBEsol points that relax a cluster, with the search for lower states (first steps chosen on PET-OMat-S v1.0.0, corrected to them), in the DFT code (126 atoms): 90 s on one H100.", "rev-vdW-DF2 points that relax a cluster, with the search for lower states (first steps chosen on PET-OMat-S v1.0.0, corrected to them), in the DFT code (126 atoms): 77 s on one H100."]}